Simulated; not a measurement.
{"series": "Adsorption of oxidants on hydroxylated α-Al₂O₃(1-102), with 4.1 terminal OH and 4.1 bridging OH per nm²", "what_changes": "the oxidant", "about": "These values are gathered from the members' own records, and the series may have further members that aren't given here. A pair of members is compared in the methods that have both. The methods disagree on it if two put it in opposite orders, each by more than any stated margin, and it's otherwise too close to tell if one is within that margin. Signs are counted likewise. A percentage is null where the mean size is within the margin. Agreement between methods doesn't show that they're right.", "quantities": [{"quantity": "adsorption energy, in eV", "methods_and_checks": ["Plane-wave PAW DFT, with one adsorbate in a periodic slab's cell. A learned potential proposed the poses, r²SCAN+rVV10 relaxed the best, and the other functionals took its lowest structure, which they relaxed again on metals and left as it was elsewhere, so another form may be lower in them. Each value is for the lowest structure found in which the adsorbate stays whole, counted from the clean slab and the free adsorbate, and is negative for binding. A member that reacted in every start, or in effect in its lowest structure, is missing. Reactions weren't searched for and no barrier was calculated, so a member with no remark on a lower product may be only metastable too. Members can also differ in their cell, as each one's coverage shows, and unlike surfaces in their slab's thickness and in how fully they're ended."], "members": [{"member": "H2O", "note": "0.8 per nm²; O bonded to the surface's Al at 1.88 Å, hydrogen-bonded; counted from a metastable form of the clean slab; its class is unchecked against measurements", "r²SCAN+rVV10": -2.06, "rev-vdW-DF2": -1.83, "RPBE-D3": -1.69, "HSE06-D3": -1.98, "ωB97M-V": -2.01}, {"member": "O2", "note": "0.8 per nm²; O bonded to the surface's Al at 2.25 Å; counted from a metastable form of the clean slab; its class is unchecked against measurements", "r²SCAN+rVV10": -0.25, "rev-vdW-DF2": -0.15, "RPBE-D3": -0.06, "HSE06-D3": -0.11, "ωB97M-V": -0.21}, {"member": "O3", "note": "0.8 per nm²; O bonded to the surface's Al at 1.96 Å; counted from a metastable form of the clean slab; its class is unchecked against measurements", "r²SCAN+rVV10": -1.06, "rev-vdW-DF2": -0.9, "RPBE-D3": -0.68, "HSE06-D3": -0.6, "ωB97M-V": -0.66}], "agreement": {"margin": 0.05, "all methods": {"on_each_member's_sign": {"agree": 3, "disagree": 0}, "on_each_pair's_order": {"agree": 3, "disagree": 0}}, "rev-vdW-DF2 against r²SCAN+rVV10": {"on_each_member's_sign": {"agree": 3, "disagree": 0}, "on_each_pair's_order": {"agree": 3, "disagree": 0}, "mean_difference": 0.163, "mean_absolute_difference_as_percent_of_the_mean_size": 14.5, "mean_absolute_difference_in_changes_between_members_as_percent_of_their_mean_size": 7.2}, "RPBE-D3 against r²SCAN+rVV10": {"on_each_member's_sign": {"agree": 3, "disagree": 0}, "on_each_pair's_order": {"agree": 3, "disagree": 0}, "mean_difference": 0.313, "mean_absolute_difference_as_percent_of_the_mean_size": 27.9, "mean_absolute_difference_in_changes_between_members_as_percent_of_their_mean_size": 10.5}, "HSE06-D3 against r²SCAN+rVV10": {"on_each_member's_sign": {"agree": 3, "disagree": 0}, "on_each_pair's_order": {"agree": 3, "disagree": 0}, "mean_difference": 0.227, "mean_absolute_difference_as_percent_of_the_mean_size": 20.2, "mean_absolute_difference_in_changes_between_members_as_percent_of_their_mean_size": 21.0}, "ωB97M-V against r²SCAN+rVV10": {"on_each_member's_sign": {"agree": 3, "disagree": 0}, "on_each_pair's_order": {"agree": 3, "disagree": 0}, "mean_difference": 0.163, "mean_absolute_difference_as_percent_of_the_mean_size": 14.5, "mean_absolute_difference_in_changes_between_members_as_percent_of_their_mean_size": 19.9}}}]}